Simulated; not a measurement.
{"formula": "Y2VRu3", "space_group": "P6_3/mmc", "property": "plasma frequency and Fermi velocity", "method": {"name": "r²SCAN", "program": "The DFT code and BoltzTraP2 26.3.1", "known_error": "In our tests on 28 metals, its plasma frequencies missed the measured ones by 13% in the median and were mostly too high, most of all in the magnets Fe and FeSn, at 1.7 and 2.6 times the measured."}, "notes": ["BoltzTraP2 interpolated the bands from 504 irreducible k-points. The sums over the Fermi surface are at 300 K, without spin–orbit coupling. The plasma frequency is Drude's, unscreened. All electrons are taken to have one mean free path λ, which isn't calculated. Correlations that make electrons heavier are left out."], "values": {"plasma_frequency_eV": 2.59, "rms_fermi_velocity_1e5_m_per_s": 2.72, "resistivity_times_mean_free_path_1e-16_ohm_m2": 21.9, "lowest_plasma_frequency_eV": 2.51, "highest_plasma_frequency_eV": 2.63, "resistivity_times_mean_free_path_along_best_axis_1e-16_ohm_m2": 21.4, "resistivity_times_mean_free_path_along_worst_axis_1e-16_ohm_m2": 23.1}, "structure": {"cell": {"a": 5.624, "c": 7.687}, "sites": [["Y", "4f", "1/3", "2/3", 0.0578], ["V", "2a", 0, 0, 0], ["Ru", "6h", 0.8342, 0.6684, 0.25]], "relaxed_in": "r²SCAN", "starting_structure": "a guess, made by putting other elements into another crystal's structure, and relaxing or resizing it with learned potentials"}, "ground_state": {"method": "r²SCAN", "program": "dft", "energy_above_hull_meV_per_atom": 0, "magnetic_order": "none"}, "notes_on_the_results": {"notes": ["The plasma frequency is 2.63 eV in the ab plane and 2.51 along c, with a root mean square of 2.59. On their own k-mesh, these sums have 0.61 states per eV and atom at the Fermi level.", "The resistivity times λ is 21.4 × 10⁻¹⁶ Ω m² in the ab plane and 23.1 along c, with a harmonic mean of 21.9."]}, "run_times": {"this_property": ["r²SCAN single point with band energies (12 atoms, 245 k-points, bands at 48 k-points): 18 s on 4 vCPUs (AMD EPYC).", "r²SCAN single point with band energies, 6 runs (12 atoms, 245 k-points): from 10 s (bands at 95 k-points) to 25 s (bands at 320 k-points) on 16 vCPUs (AMD EPYC), summing to 1.8 min.", "BoltzTraP2, band interpolation and Boltzmann transport, 4 runs (12 atoms): from 4 s (16 bands, 231 irreducible k-points) to 7 s (16 bands, 48 irreducible k-points) on 4 vCPUs (AMD EPYC), summing to 22 s.", "Together these used 32 vCPU-minutes."]}}